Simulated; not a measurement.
{"material": "Fm-3m Rh(110) on Pa-3 RuTe₂(110)", "family": "metals on semiconductors and insulators", "design": {"substrate": "RuTe2", "film": "Rh", "fit": 1}, "method": "One abrupt interface between two stoichiometric slabs in vacuum, at 0 K, with the film strained to the substrate. Indices are on the axes of each space group's standard setting. Each crystal was relaxed beforehand in r²SCAN+rVV10 in VASP. The learned potential PET-MAD ranked its faces and endings, and with D3 chose the arrangement, and but for magnetic metals and some other magnets set the film's thinning and inner displacements and each slab's far face, which DFT holds as they are. r²SCAN+rVV10 in our DFT code (PAW, 480 eV, dipole correction) relaxed up to 6 Å on each side of the interface, and the same atoms of each slab alone, for up to three pairs of endings. The values are those of the pair with the highest work of separation less the cost of its two cuts, which is the potential's less what the bare slabs gain in DFT. Band edges are those of the unstrained bulk crystals in HSE06, plus any spin–orbit shift from r²SCAN in VASP, lined up by the atoms' potentials in each slab's middle, and followed to the interface along any field there.", "check_against_measurements": {"summary": "The barriers were compared with published measurements on 249 pairs, whatever face was measured and with a pair's two barriers related by its measured gap, and were 0.45 eV off for electrons and 0.53 for holes (root mean square), with the largest misses on wide gaps. Their differences between two substrates under one metal beat predicting none, though for electrons only narrowly without the gaps of over 5 eV, but those between two metals on one substrate didn't: they were 0.44 eV off against 0.38, though 70% of those measured at 0.2 eV or more had the right sign. The works were compared with those of 62 pairs, mostly from liquid drops on ceramics or glass and then raised by 28% (the median by which the solid metals' calculated surface energies exceed their liquids' measured surface tensions), and were 0.76 J/m² too high on average, most of all on nitrides, SiC and diamond, and their differences were worse than predicting none (1.04 against 0.54 J/m²). The dipole is unchecked. Where two metals' barriers were calculated to differ by 0.65 eV or more, the measured difference was typically a third of that, so a ranking of metals is the calculation's, and may not hold in real contacts. The 25 electron barriers that were calculated at 0.6 eV or less, with 1.5 eV or more for holes, were 0.5 eV too low on average. About a fifth of the library was added after this comparison: most of its magnets, ordered alloys and semimetals, every crystal of over 24 atoms, and those with Pr, Nd or a noble gas. Eleven electron barriers with those metals, seven of them Cr's, were then 0.77 eV off, or 0.43 without Cr on BN, which was 2.2 eV too low. Three more were stopped unfinished.", "properties": {"electron barrier": {"bar": "missed, with an error in a change of substrate of 0.63 eV, against a bar of 0.40 and 1.31 for predicting no change", "least_change_taken_as_resolved": "0.65 eV"}, "hole barrier": {"bar": "missed, with an error in a change of substrate of 0.80 eV, against a bar of 0.40 and 1.71 for predicting no change", "least_change_taken_as_resolved": "0.8 eV"}}, "failed": {"a barrier's change between two metals on one substrate": "an error of 0.44 eV, against a bar of 0.40 and 0.38 for predicting no change", "work of separation": "an error in a change of 1.04 J/m², against a bar of 0.45 and 0.54 for predicting no change"}}, "known_limit": "Against measurements of liquid metals on crystals with a gap, this method's works of separation did worse than predicting no change. They are those of ideal, clean faces, and can be many times the measured ones, above all on diamond, SiC and nitrides.", "warnings": ["Nothing tests how far the two crystals would react in time, or whether this interface could be grown. Other faces, endings or oxygen contents can give very different values."], "caution": "Some of these results are doubtful; see the notes after them.", "substrate": {"formula": "RuTe2", "space_group": "Pa-3", "lattice_lengths_A": [6.417, 6.417, 6.417], "face": "(110)", "cells_in_the_ending": 1, "outer_planes_before_relaxing": "Te, Ru₂Te₂ at 1.1 Å, Te₂ at 2.3 Å (the cut goes through a plane of Te₂, and leaves it partly filled, with Te)", "on_the_relaxed_bare_face": "each element's outermost atom lies at a depth of 0.0 Å for Te and 1.2 Å for Ru", "hse06_gap_eV": 0.7, "r2scan_rvv10_gap_without_spin_orbit_coupling_eV": 0.26, "spin_orbit_coupling_included": true, "bare_ionisation_energy_eV": 5.59, "bare_electron_affinity_eV": 4.89}, "film": {"formula": "Rh", "space_group": "Fm-3m", "lattice_lengths_A": [3.795, 3.795, 3.795], "face": "(110)", "cells_in_the_ending": 1, "outer_planes_before_relaxing": "Rh, Rh at 1.3 Å, Rh at 2.7 Å", "note": "The lattice lengths are the unstrained crystal's, and the bare levels the strained film's.", "bare_work_function_eV": 4.65}, "fit": "6 cells of Rh(110) on 1 of RuTe₂(110), with [1-1-1] along [001], in 58.2 Å² and 114 atoms; the film is strained by −2.4% and −2.4% in the plane and +2.0% along its normal", "values": {"electron_barrier_eV": -0.12, "hole_barrier_eV": 0.83, "work_of_separation_J_per_m2": 2.75, "shortest_distance_across_A": 2.36, "interface_dipole_eV": -0.12}, "standard_errors": {"electron_barrier_eV": 0.2, "hole_barrier_eV": 0.2, "interface_dipole_eV": 0.2}, "definitions": {"electron_barrier_eV": "The substrate's conduction edge less the Fermi level.", "hole_barrier_eV": "The Fermi level less the substrate's valence edge.", "work_of_separation_J_per_m2": "The energy to part the interface into two relaxed slabs, with the film still strained.", "shortest_distance_across_A": "The shortest distance between an atom of the substrate and one of the film.", "interface_dipole_eV": "How far joining raises the film's levels against the substrate's, from where a common vacuum level puts them.", "standard_errors": "Rough allowances for tied endings, a field in a slab, charge in r²SCAN's bands or a semimetal's gap on the k-mesh. They aren't statistical, and leave out the method's own error."}, "search": ["the learned potential PET-MAD, with D3's dispersion, relaxed 32 placings, and has a work of separation of 2.66 J/m² for this one", "RuTe₂ ends, before relaxing and in one cell of its face, in Te, Ru₂Te₂ at 1.1 Å, Te₂ at 2.3 Å (the cut goes through a plane of Te₂, and leaves it partly filled, with Te)"], "other_endings": [], "bonding": "shortest distance across 2.36 Å (Rh–Ru, the film's atom first); contacts within 1.17 times their covalent radii and 0.7 Å of both atoms' shortest: Rh–Ru 6.9 per nm² at 2.36–2.88 Å, Rh–Te 17.2 per nm² at 2.51–3.03 Å", "structure": {"cell_A": [[6.417, 0.0, 0.0], [0.0, 9.075, 0.0], [0.0, 0.0, 48.0]], "symbols": "Te Ru Ru Te Te Te Te Ru Ru Te Te Te Te Ru Ru Te Te Te Te Ru Ru Te Te Te Te Ru Ru Te Te Te Te Ru Ru Te Te Te Te Ru Ru Te Te Te Te Ru Ru Te Te Te Te Ru Ru Te Te Te Te Ru Ru Te Te Te Rh Rh Rh Rh Rh Rh Rh Rh Rh Rh Rh Rh Rh Rh Rh Rh Rh Rh Rh Rh Rh Rh Rh Rh Rh Rh Rh Rh Rh Rh Rh Rh Rh Rh Rh Rh Rh Rh Rh Rh Rh Rh Rh Rh Rh Rh Rh Rh Rh Rh Rh Rh Rh Rh", "substrate_atoms": 60, "positions_from_the_learned_potential_A": [[2.89, 9.02, 6.77], [3.2, 2.18, 8.04], [3.14, 6.89, 8.09], [5.7, 1.11, 7.82], [0.91, 3.41, 7.86], [4.08, 4.56, 8.91], [0.74, 6.81, 8.94], [6.41, 9.07, 10.15], [0.02, 4.54, 10.15], [2.37, 1.15, 10.19], [4.03, 7.93, 10.2], [5.6, 2.28, 11.25], [2.41, 4.55, 11.27], [3.21, 6.81, 12.42], [3.21, 2.27, 12.42], [5.6, 5.66, 12.42], [0.81, 7.96, 12.42], [4.02, 0.0, 13.54], [0.81, 2.27, 13.57], [0.0, 4.54, 14.69], [0.0, 0.0, 14.69], [2.39, 5.69, 14.69], [4.02, 3.39, 14.69], [5.6, 6.81, 15.8], [2.39, 0.0, 15.84], [3.21, 2.27, 16.96], [3.21, 6.81, 16.96], [5.6, 1.12, 16.96], [0.81, 3.42, 16.96], [4.02, 4.54, 18.07], [0.81, 6.81, 18.11], [0.0, 0.0, 19.22], [0.0, 4.54, 19.22], [2.39, 1.15, 19.22], [4.02, 7.92, 19.22], [5.6, 2.27, 20.34], [2.39, 4.54, 20.38], [3.21, 6.81, 21.49], [3.21, 2.27, 21.49], [5.6, 5.66, 21.49], [0.81, 7.96, 21.49], [4.02, 0.0, 22.61], [0.81, 2.27, 22.64], [0.0, 4.55, 23.74], [6.42, 9.07, 23.75], [2.41, 5.69, 23.77], [4.02, 3.4, 23.76], [5.64, 6.8, 24.91], [2.39, 9.05, 24.92], [3.17, 2.26, 25.98], [3.25, 6.76, 26.04], [5.56, 1.11, 26.0], [0.76, 3.45, 26.0], [3.86, 4.46, 27.28], [0.95, 6.82, 27.3], [0.01, 0.03, 28.24], [6.31, 4.6, 28.16], [2.3, 1.35, 28.25], [4.32, 7.47, 28.36], [5.72, 2.39, 29.46], [2.78, 7.3, 41.23], [4.91, 8.05, 39.99], [4.92, 5.78, 38.61], [4.91, 8.05, 37.22], [2.78, 7.29, 35.91], [4.91, 8.04, 34.54], [2.77, 7.29, 33.19], [4.91, 8.03, 31.84], [2.72, 7.28, 30.48], [2.78, 2.76, 41.23], [4.91, 3.51, 39.99], [4.92, 1.24, 38.61], [4.91, 3.51, 37.22], [2.78, 2.75, 35.91], [4.92, 3.51, 34.52], [2.8, 2.76, 33.13], [4.93, 3.54, 31.79], [2.82, 2.78, 30.39], [4.92, 5.78, 41.23], [0.64, 6.54, 39.99], [0.64, 4.27, 38.61], [0.64, 6.54, 37.22], [4.91, 5.78, 35.91], [0.64, 6.53, 34.55], [4.92, 5.77, 33.16], [0.62, 6.54, 31.81], [4.93, 5.77, 30.28], [4.92, 1.25, 41.23], [0.64, 2.0, 39.99], [0.64, 8.8, 38.61], [0.64, 2.0, 37.22], [4.91, 1.24, 35.91], [0.64, 2.01, 34.54], [4.92, 1.24, 33.12], [0.63, 1.98, 31.72], [4.12, 0.47, 29.77], [0.64, 4.27, 41.23], [2.78, 5.02, 39.99], [2.78, 2.75, 38.61], [2.78, 5.02, 37.22], [0.64, 4.27, 35.91], [2.78, 5.02, 34.54], [0.65, 4.26, 33.16], [2.82, 5.04, 31.78], [0.79, 4.39, 30.46], [0.64, 8.81, 41.23], [2.78, 0.49, 39.99], [2.78, 7.29, 38.61], [2.78, 0.49, 37.22], [0.64, 8.8, 35.91], [2.78, 0.49, 34.55], [0.6, 8.82, 33.21], [2.74, 0.49, 31.89], [0.61, 8.74, 30.53]], "relaxed_positions_A": [[2.89, 9.02, 6.77], [3.2, 2.18, 8.04], [3.14, 6.89, 8.09], [5.7, 1.11, 7.82], [0.91, 3.41, 7.86], [4.08, 4.56, 8.91], [0.74, 6.81, 8.94], [6.41, 9.07, 10.15], [0.02, 4.54, 10.15], [2.37, 1.15, 10.19], [4.03, 7.93, 10.2], [5.6, 2.28, 11.25], [2.41, 4.55, 11.27], [3.21, 6.81, 12.42], [3.21, 2.27, 12.42], [5.6, 5.66, 12.42], [0.81, 7.96, 12.42], [4.02, 0.0, 13.54], [0.81, 2.27, 13.57], [0.0, 4.54, 14.69], [0.0, 0.0, 14.69], [2.39, 5.69, 14.69], [4.02, 3.39, 14.69], [5.6, 6.81, 15.8], [2.39, 0.0, 15.84], [3.21, 2.27, 16.96], [3.21, 6.81, 16.96], [5.6, 1.12, 16.96], [0.81, 3.42, 16.96], [4.02, 4.54, 18.07], [0.81, 6.81, 18.11], [0.0, 0.0, 19.22], [0.0, 4.54, 19.22], [2.39, 1.15, 19.22], [4.02, 7.92, 19.22], [5.6, 2.27, 20.34], [2.39, 4.54, 20.38], [3.21, 6.81, 21.49], [3.21, 2.27, 21.49], [5.6, 5.66, 21.49], [0.81, 7.96, 21.49], [4.02, 0.0, 22.61], [0.81, 2.27, 22.64], [0.0, 4.54, 23.75], [6.41, 9.06, 23.76], [2.41, 5.69, 23.76], [4.03, 3.39, 23.76], [5.64, 6.78, 24.9], [2.39, 9.05, 24.92], [3.17, 2.25, 26.0], [3.24, 6.77, 26.06], [5.55, 1.09, 26.0], [0.75, 3.43, 25.98], [3.86, 4.46, 27.31], [0.93, 6.8, 27.26], [0.02, -0.0, 28.28], [6.34, 4.55, 28.19], [2.28, 1.38, 28.26], [4.29, 7.47, 28.37], [5.68, 2.38, 29.51], [2.77, 7.34, 41.28], [4.91, 8.1, 40.03], [4.91, 5.83, 38.65], [4.91, 8.1, 37.26], [2.77, 7.34, 35.95], [4.91, 8.09, 34.57], [2.76, 7.35, 33.23], [4.91, 8.09, 31.88], [2.73, 7.32, 30.51], [2.77, 2.81, 41.28], [4.91, 3.56, 40.03], [4.91, 1.29, 38.65], [4.91, 3.56, 37.26], [2.77, 2.8, 35.95], [4.91, 3.56, 34.56], [2.8, 2.8, 33.18], [4.93, 3.58, 31.82], [2.82, 2.83, 30.42], [4.91, 5.83, 41.28], [0.63, 6.59, 40.03], [0.63, 4.32, 38.65], [0.63, 6.58, 37.26], [4.91, 5.83, 35.95], [0.63, 6.58, 34.59], [4.91, 5.82, 33.21], [0.62, 6.6, 31.87], [4.91, 5.83, 30.33], [4.91, 1.29, 41.28], [0.63, 2.05, 40.03], [0.63, 8.85, 38.65], [0.63, 2.05, 37.26], [4.91, 1.29, 35.95], [0.64, 2.05, 34.58], [4.91, 1.29, 33.2], [0.63, 2.04, 31.74], [4.06, 0.47, 29.76], [0.64, 4.32, 41.28], [2.77, 5.07, 40.03], [2.77, 2.8, 38.65], [2.77, 5.07, 37.26], [0.63, 4.32, 35.95], [2.77, 5.06, 34.58], [0.65, 4.3, 33.21], [2.81, 5.08, 31.82], [0.73, 4.45, 30.51], [0.64, 8.86, 41.28], [2.77, 0.54, 40.03], [2.77, 7.34, 38.65], [2.77, 0.53, 37.26], [0.63, 8.85, 35.95], [2.77, 0.54, 34.59], [0.61, 8.87, 33.25], [2.74, 0.53, 31.91], [0.58, 8.79, 30.56]], "largest_force_eV_per_A": 0.037}, "notes_on_the_results": {"warnings": ["Alone, the slab of RuTe₂ has states deep in its gap, as a face that isn't fully reconstructed does. Its bare levels, the dipole and the work may therefore be far from a real surface's, and so may the line-up where the crystals hardly bond.", "The Fermi level has reached r²SCAN's own conduction band, whose carriers hold it back, so the barriers are less sure. The edges are read just behind the relaxed atoms.", "A negative barrier's size isn't reliable, since the edges were corrected after the charge had settled, and the k-mesh misses the band's extremum. It means that there is little or no barrier, and that the other is about the gap.", "The joined cell has rearranged, moving an atom of Rh in Rh by 1.4 Å, and another search could end elsewhere."]}, "run_times": ["structure search with the learned potential PET-MAD and D3 (114 atoms): 176 s on 16 vCPUs (AMD EPYC).", "r²SCAN+rVV10 potentials and edges of a bulk crystal in our DFT code (12 atoms): 9 s on 16 vCPUs (AMD EPYC).", "HSE06 band edges of a bulk crystal in our DFT code (12 atoms): 16 s on 16 vCPUs (Intel Xeon).", "r²SCAN+rVV10 relaxation of a slab in our DFT code, 3 runs (54 to 114 atoms): 19 to 754 s each on 16 vCPUs (AMD EPYC, Intel Xeon).", "r²SCAN+rVV10 single point of a slab in our DFT code (114 atoms): 268 s on 60 vCPUs (AMD EPYC).", "r²SCAN+rVV10 single point of a slab in our DFT code, 2 runs (54 to 60 atoms): 55 to 99 s each on 16 vCPUs (AMD EPYC, Intel Xeon)."]}